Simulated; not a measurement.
{"series": "Ideal strengths of B20 CoSi", "what_changes": "the load", "about": "These values are gathered from the members' own records, and the series may have further members that aren't given here. A pair of members is compared in the methods that have both. The methods disagree on it if two put it in opposite orders, each by more than any stated margin, and it's otherwise too close to tell if one is within that margin. Signs are counted likewise. A percentage is null where the mean size is within the margin. Agreement between methods doesn't show that they're right.", "quantities": [{"quantity": "the peak stress, in GPa", "methods_and_checks": [{"for": ["tension along [1 0 0]", "tension along [1 1 0]", "tension along [1 1 1]"], "about": "The ideal strength is the first peak of the true stress against the engineering strain, along a path that keeps the cell's periodicity and the symmetry that the load leaves. It is an upper bound for a crystal with no defects, and real ones usually fail far below it. Each functional followed its own path in VASP 6.6.1 (a patched build). On the cases calculated so far, the main method missed its check against published measurements, most of them taken from abstracts or at second hand: the limit in tension should be at least the strength of the best whiskers, nanowires and sheets, and was 2.4 times that at the median of 31 axes. But it was over 10% below in 5, mostly fcc metals along [1 1 0], whose measurements are themselves doubtful. Over all, the order was right in 84% of the pairs whose measurements differ by over 30%."}, {"for": ["shear on (0 0 1) along [0 1 0]", "shear on (0 0 1) along [1 0 0]", "shear on (0 0 1) along [1 1 0]"], "about": "The ideal strength is the first peak of the true stress against the engineering strain, along a path that keeps the cell's periodicity and the symmetry that the load leaves. It is an upper bound for a crystal with no defects, and real ones usually fail far below it. Each functional followed its own path in VASP 6.6.1 (a patched build). On the cases calculated so far, the main method missed its check against published measurements, most of them taken from abstracts or at second hand: a crystal's lowest limit in shear differed from the stress at an indenter's first pop-in by 38% (1.9 GPa) at the median of 22 crystals, and was the higher in 12, and the order was right in 83% of the pairs whose measurements differ by over 30%."}], "members": [{"member": "tension along [1 0 0]", "r2SCAN": 24.7, "PBEsol": 25.4, "RPBE": 21.3}, {"member": "tension along [1 1 0]", "r2SCAN": 26.5, "PBEsol": 25.9, "RPBE": 22.8}, {"member": "tension along [1 1 1]", "r2SCAN": 33.4, "PBEsol": 32.8, "RPBE": 28.0}, {"member": "shear on (0 0 1) along [0 1 0]", "r2SCAN": 16.8, "PBEsol": 16.0, "RPBE": 14.3}, {"member": "shear on (0 0 1) along [1 0 0]", "r2SCAN": 18.8, "PBEsol": 18.0, "RPBE": 16.0}, {"member": "shear on (0 0 1) along [1 1 0]", "r2SCAN": 23.4, "PBEsol": 22.3, "RPBE": 19.8}], "agreement": {"margin": 0.2, "all methods": {"on_each_member's_sign": {"agree": 6, "disagree": 0}, "on_each_pair's_order": {"agree": 15, "disagree": 0}}, "PBEsol against r2SCAN": {"on_each_member's_sign": {"agree": 6, "disagree": 0}, "on_each_pair's_order": {"agree": 15, "disagree": 0}, "mean_difference": -0.533, "mean_absolute_difference_as_percent_of_the_mean_size": 3.2, "mean_absolute_difference_in_changes_between_members_as_percent_of_their_mean_size": 9.1}, "RPBE against r2SCAN": {"on_each_member's_sign": {"agree": 6, "disagree": 0}, "on_each_pair's_order": {"agree": 15, "disagree": 0}, "mean_difference": -3.57, "mean_absolute_difference_as_percent_of_the_mean_size": 14.9, "mean_absolute_difference_in_changes_between_members_as_percent_of_their_mean_size": 16.2}}}, {"quantity": "the strain at the peak, in per cent", "methods_and_checks": [{"for": ["tension along [1 0 0]", "tension along [1 1 0]", "tension along [1 1 1]"], "about": "The ideal strength is the first peak of the true stress against the engineering strain, along a path that keeps the cell's periodicity and the symmetry that the load leaves. It is an upper bound for a crystal with no defects, and real ones usually fail far below it. Each functional followed its own path in VASP 6.6.1 (a patched build). On the cases calculated so far, the main method missed its check against published measurements, most of them taken from abstracts or at second hand: the limit in tension should be at least the strength of the best whiskers, nanowires and sheets, and was 2.4 times that at the median of 31 axes. But it was over 10% below in 5, mostly fcc metals along [1 1 0], whose measurements are themselves doubtful. Over all, the order was right in 84% of the pairs whose measurements differ by over 30%."}, {"for": ["shear on (0 0 1) along [0 1 0]", "shear on (0 0 1) along [1 0 0]", "shear on (0 0 1) along [1 1 0]"], "about": "The ideal strength is the first peak of the true stress against the engineering strain, along a path that keeps the cell's periodicity and the symmetry that the load leaves. It is an upper bound for a crystal with no defects, and real ones usually fail far below it. Each functional followed its own path in VASP 6.6.1 (a patched build). On the cases calculated so far, the main method missed its check against published measurements, most of them taken from abstracts or at second hand: a crystal's lowest limit in shear differed from the stress at an indenter's first pop-in by 38% (1.9 GPa) at the median of 22 crystals, and was the higher in 12, and the order was right in 83% of the pairs whose measurements differ by over 30%."}], "members": [{"member": "tension along [1 0 0]", "r2SCAN": 25.0, "PBEsol": 25.0, "RPBE": 25.0}, {"member": "tension along [1 1 0]", "r2SCAN": 13.2, "PBEsol": 14.1, "RPBE": 13.5}, {"member": "tension along [1 1 1]", "r2SCAN": 25.0, "PBEsol": 25.0, "RPBE": 25.0}, {"member": "shear on (0 0 1) along [0 1 0]", "r2SCAN": 16.4, "PBEsol": 16.6, "RPBE": 16.7}, {"member": "shear on (0 0 1) along [1 0 0]", "r2SCAN": 18.6, "PBEsol": 18.5, "RPBE": 18.5}, {"member": "shear on (0 0 1) along [1 1 0]", "r2SCAN": 24.5, "PBEsol": 23.6, "RPBE": 24.5}], "agreement": {"margin": 2.0, "all methods": {"on_each_member's_sign": {"agree": 6, "disagree": 0}, "on_each_pair's_order": {"agree": 11, "disagree": 0, "too_close_to_tell": 4}}, "PBEsol against r2SCAN": {"on_each_member's_sign": {"agree": 6, "disagree": 0}, "on_each_pair's_order": {"agree": 11, "disagree": 0, "too_close_to_tell": 4}, "mean_difference": 0.0167, "mean_absolute_difference_as_percent_of_the_mean_size": 1.7, "mean_absolute_difference_in_changes_between_members_as_percent_of_their_mean_size": 10.9}, "RPBE against r2SCAN": {"on_each_member's_sign": {"agree": 6, "disagree": 0}, "on_each_pair's_order": {"agree": 11, "disagree": 0, "too_close_to_tell": 4}, "mean_difference": 0.0833, "mean_absolute_difference_as_percent_of_the_mean_size": 0.6, "mean_absolute_difference_in_changes_between_members_as_percent_of_their_mean_size": 3.2}}}]}